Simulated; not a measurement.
{"property": "migration barrier, by several methods", "host": "C", "host_structure": "diamond-cubic", "defect": "interstitial Mn", "charge": 0, "unpaired_electrons": 1, "definition": "The highest point of the lowest path that was found on which the guest can travel without end in at least one direction, counted from the defect's lowest form (a form is a relaxed local minimum), at a fixed charge and spin. As for diffusion in equilibrium, the path needn't pass through that form, though a guest that starts there has to get out of it first. The guest may take a host atom's site while that atom stays beside it (within 3.3 Å for the lowest form, unless the path has a lower one, and about 4.7 Å on the way, or 0.3 Å more in the larger cell). It leaves out the energy to form the defect, and any trapping at others. That path is r²SCAN's, for travel in all three dimensions. A rough first look in r²SCAN tried the charges +3, +2, +1 and 0. This one was taken as the lowest of those over part of the gap. It needn't be the stable one at a given Fermi level.", "in_every_method": "The structures are r²SCAN's, in fixed supercells on the host's r²SCAN lattice, and the other methods' values are at those. A method shares the doubts of those that it builds on. There is no zero-point, thermal or spin–orbit term, and the two functionals have no added dispersion term. The number of unpaired electrons is held.", "check_against_measurements": "The measured barriers were of guests and vacancies, mostly in silicon, all under 2.1 eV, and none of a halogen. RPA+ and CCSD(T) came no nearer than r²SCAN. The search can miss a lower form or path, which no later method would mend, and a measured barrier can include trapping or be along a harder direction.", "methods": [{"method": "r²SCAN", "program": "dft", "how": "Plane-wave PAW DFT, on the host's r²SCAN lattice, with the supercell fixed and all atoms free. Forms were relaxed from many starts and joined by climbing-image elastic bands, in r²SCAN at 420 eV, in 128 sites with one mean-value k-point. The search then went on from its low forms and hops in 432 sites with the Γ point. In all it took 187 relaxations and 142 bands in r²SCAN. r²SCAN's barrier is from single points on the deciding structures, at 520 eV with one mean-value k-point. Those runs were made earlier, and aren't among the times below.", "known_error": "It missed 20 measured barriers in covalent semiconductors by 0.11 eV on average (at worst 0.75 too low).", "doubts": ["Some of these results are doubtful; see the notes after them."], "barrier_eV": 1.73, "notes_on_the_results": {"doubts": ["If the spin changes on the way, to 3 unpaired electrons, the barrier in r²SCAN could be as low as 1.38 eV. The crossing between the spins wasn't calculated.", "If the spin changes on the way, to 3 unpaired electrons, the barrier in HSE06 could be as low as 0.82 eV. The crossing between the spins wasn't calculated. That was in the earlier runs, in which HSE06 also relaxed the structures."]}}, {"method": "HSE06", "program": "dft", "how": "r²SCAN's value, plus the change from r²SCAN to HSE06 in self-consistent single points, in 128 sites at 520 eV with one mean-value k-point.", "known_error": "It missed 20 measured barriers in covalent semiconductors by 0.14 eV on average (at worst 0.76 too low).", "barrier_eV": 1.34}, {"method": "RPA+ on r²SCAN's orbitals", "program": "dft", "how": "r²SCAN's value, plus the change from r²SCAN to exact exchange with random-phase correlation and a local short-range correction, evaluated once on r²SCAN's orbitals. That is for the whole cell of 128 sites at 500 eV, without the cores' correlation, at the one k-point (½, ½, 0).", "known_error": "It missed 19 measured barriers in covalent semiconductors by 0.11 eV on average (at worst 0.78 too low). Another k-point moved its change by up to 0.24 eV in a test with a small gap, and by 0.03 or less in four others.", "barrier_eV": 1.9, "each_run_with_its_scf": ["26.4 minutes on 32 vCPUs, with 30 GiB", "26.4 minutes on 32 vCPUs, with 30 GiB"]}, {"method": "RPA+ on HSE06's orbitals", "program": "dft", "how": "HSE06's value, plus the change from HSE06 to exact exchange with random-phase correlation and a local short-range correction, evaluated once on HSE06's orbitals. That is for the whole cell of 128 sites at 500 eV, without the cores' correlation, at the one k-point (½, ½, 0).", "known_error": "It missed 20 measured barriers in covalent semiconductors by 0.11 eV on average (at worst 0.77 too low). Other k-points moved its change by up to 0.05 eV in five hops in Si and Ge.", "barrier_eV": 1.8, "each_run_with_its_scf": ["36.2 minutes on 32 vCPUs, with 37 GiB", "30.0 minutes on 32 vCPUs, with 37 GiB"]}, {"method": "CCSD(T) embedded in RPA+", "program": "dft", "how": "The value in RPA+ on HSE06's orbitals, plus the change when coupled cluster with singles, doubles and perturbative triples replaces it for a region around the defect, in the same cell and at the same k-point. It keeps about 8 to 11 virtual natural orbitals for each occupied one, with an MP2 correction for more. The rest of the crystal stays in RPA+.", "known_error": "It missed 20 measured barriers in covalent semiconductors by 0.11 eV on average (at worst 0.73 too low). A larger region or more virtual orbitals moved it by up to 0.03 eV in five simple closed-shell hops.", "why_null": "It wasn't run, since a region of whole shells, with all the nearest neighbours of the atoms that change, would have over about 33 occupied orbitals, the limit that was set for these machines' memory.", "barrier_eV": null}], "structures": {"about": "r²SCAN's places in the smaller cell, in Å, of the atoms near the change, at the minimum and then at the saddle, where like atoms are paired by nearness. The saddle needn't lie beside the minimum, so the arrows needn't show a single hop, and an atom's periodic image may be nearer to the guest than the place that is shown.", "unit_cell_ang": [[3.56, 0.0, 0.0], [0.0, 3.56, 0.0], [0.0, 0.0, 3.56]], "supercell_ang": [[0.0, 7.12, 7.12], [7.12, 0.0, 7.12], [7.12, 7.12, 0.0]], "atoms": ["Mn 0.00 0.00 0.00 → -0.39 -0.32 0.57", "C -0.80 -1.09 -1.10 → -0.76 -1.02 -1.02", "C 1.07 1.21 -0.65 → 0.91 0.98 -0.74", "C 1.08 -0.65 1.22 → 1.20 -0.68 1.28", "C -0.95 1.12 1.12 → -1.10 1.27 0.94", "C -1.83 0.27 0.26 → -1.98 0.39 0.20", "C 0.08 0.16 2.03 → 0.31 0.05 2.16", "C -0.05 -1.85 -0.12 → -0.03 -1.91 -0.15", "C -0.05 -0.11 -1.86 → 0.06 0.06 -1.72", "C 1.94 0.17 0.17 → 1.89 0.14 0.19", "C 0.08 2.03 0.15 → -0.01 1.96 0.11", "C -1.71 -1.64 1.88 → -1.69 -1.62 1.87", "C -2.62 -0.74 1.03 → -2.67 -0.70 1.02", "C -0.85 -2.57 0.96 → -0.85 -2.60 0.95", "C -0.83 -0.76 2.82 → -0.77 -0.77 2.86", "C -0.85 0.96 -2.57 → -0.84 1.00 -2.55", "C 0.97 -2.61 -0.81 → 1.00 -2.61 -0.82", "C 0.97 -0.81 -2.61 → 0.97 -0.78 -2.58", "C -2.62 1.03 -0.75 → -2.69 1.07 -0.82", "C 2.73 -0.76 -0.76 → 2.72 -0.77 -0.75", "C 1.85 -1.67 -1.67 → 1.85 -1.66 -1.67", "C -1.85 -1.74 -1.74 → -1.78 -1.70 -1.73", "C 1.84 -1.66 1.92 → 1.90 -1.71 1.96", "C 0.95 1.06 2.85 → 0.99 1.07 2.87", "C -1.76 1.97 1.97 → -1.78 1.98 1.96", "C -1.71 1.89 -1.65 → -1.74 1.92 -1.68", "C -0.83 2.82 -0.77 → -0.85 2.83 -0.79", "C 2.77 1.05 1.05 → 2.75 1.04 1.03", "C 1.84 1.93 -1.66 → 1.81 1.89 -1.64", "C 0.95 2.85 1.06 → 0.92 2.80 1.02", "C 1.84 1.93 1.93 → 1.84 1.93 1.91"]}, "run_times": ["r²SCAN single point, in the DFT code, 2 runs (129 atoms): 14 to 24 s each on 16 vCPUs (AMD EPYC).", "HSE06 single point, in the DFT code, 2 runs (129 atoms): 71 to 130 s each on 16 vCPUs (AMD EPYC).", "RPA+ single point on r²SCAN's orbitals, in the DFT code, 2 runs (129 atoms): 1,587 to 1,589 s each on 32 vCPUs (AMD EPYC).", "RPA+ single point on HSE06's orbitals, in the DFT code, 2 runs (129 atoms): 1,802 to 2,175 s each on 32 vCPUs (AMD EPYC)."]}